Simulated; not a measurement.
{"series": "Adsorption of the compounds MCl4 on bare monoclinic HfO₂(-111)", "what_changes": "the central atom M", "about": "These values are gathered from the members' own records, and the series may have further members that aren't given here. A pair of members is compared in the methods that have both. The methods disagree on it if two put it in opposite orders, each by more than any stated margin, and it's otherwise too close to tell if one is within that margin. Signs are counted likewise. A percentage is null where the mean size is within the margin. Agreement between methods doesn't show that they're right.", "quantities": [{"quantity": "adsorption energy, in eV", "methods_and_checks": ["Plane-wave PAW DFT, with one adsorbate in a periodic slab's cell. A learned potential proposed the poses, r²SCAN+rVV10 relaxed the best, and the other functionals took its lowest structure, which they relaxed again on metals and left as it was elsewhere, so another form may be lower in them. Each value is for the lowest structure found in which the adsorbate stays whole, counted from the clean slab and the free adsorbate, and is negative for binding. A member that reacted in every start, or in effect in its lowest structure, is missing. Reactions weren't searched for and no barrier was calculated, so a member with no remark on a lower product may be only metastable too. Members can also differ in their cell, as each one's coverage shows, and unlike surfaces in their slab's thickness and in how fully they're ended."], "members": [{"member": "SiCl4", "note": "0.8 per nm²; Cl bonded to the surface's Hf at 2.66 Å; the search also met a lower product of a reaction, at -2.96 eV in r²SCAN+rVV10; its class is unchecked against measurements", "r²SCAN+rVV10": -1.8, "rev-vdW-DF2": -1.46, "RPBE-D3": -1.17, "HSE06-D3": -2.06, "ωB97M-V": -1.92}, {"member": "TiCl4", "note": "0.8 per nm²; Ti bonded to the surface's O at 1.75 Å; its class is unchecked against measurements", "r²SCAN+rVV10": -3.1, "rev-vdW-DF2": -2.56, "RPBE-D3": -2.26, "HSE06-D3": -3.38, "ωB97M-V": -3.31}, {"member": "GeCl4", "note": "0.8 per nm²; Cl bonded to the surface's Hf at 2.59 Å; the search also met a lower product of a reaction, at -2.54 eV in r²SCAN+rVV10; its class is unchecked against measurements", "r²SCAN+rVV10": -1.83, "rev-vdW-DF2": -1.44, "RPBE-D3": -1.15, "HSE06-D3": -2.02, "ωB97M-V": -1.91}, {"member": "ZrCl4", "note": "0.8 per nm²; Zr bonded to the surface's O at 1.99 Å, with 1 Zr–Cl bond much stretched; its class is unchecked against measurements; its own record has a doubt", "r²SCAN+rVV10": -3.5, "rev-vdW-DF2": -2.93, "RPBE-D3": -2.52, "HSE06-D3": -3.76, "ωB97M-V": -3.78}, {"member": "SnCl4", "note": "0.8 per nm²; Sn bonded to the surface's O at 1.95 Å; its class is unchecked against measurements", "r²SCAN+rVV10": -2.85, "rev-vdW-DF2": -2.33, "RPBE-D3": -1.99, "HSE06-D3": -2.97, "ωB97M-V": -2.92}, {"member": "HfCl4", "note": "0.8 per nm²; Hf bonded to the surface's O at 1.99 Å, with 1 Hf–Cl bond much stretched; its class is unchecked against measurements; its own record has a doubt", "r²SCAN+rVV10": -3.48, "rev-vdW-DF2": -2.89, "RPBE-D3": -2.49, "HSE06-D3": -3.72, "ωB97M-V": -3.75}], "agreement": {"margin": 0.05, "all methods": {"on_each_member's_sign": {"agree": 6, "disagree": 0}, "on_each_pair's_order": {"agree": 13, "disagree": 0, "too_close_to_tell": 2}}, "rev-vdW-DF2 against r²SCAN+rVV10": {"on_each_member's_sign": {"agree": 6, "disagree": 0}, "on_each_pair's_order": {"agree": 13, "disagree": 0, "too_close_to_tell": 2}, "mean_difference": 0.492, "mean_absolute_difference_as_percent_of_the_mean_size": 17.8, "mean_absolute_difference_in_changes_between_members_as_percent_of_their_mean_size": 13.2}, "RPBE-D3 against r²SCAN+rVV10": {"on_each_member's_sign": {"agree": 6, "disagree": 0}, "on_each_pair's_order": {"agree": 13, "disagree": 0, "too_close_to_tell": 2}, "mean_difference": 0.83, "mean_absolute_difference_as_percent_of_the_mean_size": 30.1, "mean_absolute_difference_in_changes_between_members_as_percent_of_their_mean_size": 19.9}, "HSE06-D3 against r²SCAN+rVV10": {"on_each_member's_sign": {"agree": 6, "disagree": 0}, "on_each_pair's_order": {"agree": 13, "disagree": 0, "too_close_to_tell": 2}, "mean_difference": -0.225, "mean_absolute_difference_as_percent_of_the_mean_size": 8.2, "mean_absolute_difference_in_changes_between_members_as_percent_of_their_mean_size": 7.5}, "ωB97M-V against r²SCAN+rVV10": {"on_each_member's_sign": {"agree": 6, "disagree": 0}, "on_each_pair's_order": {"agree": 13, "disagree": 0, "too_close_to_tell": 2}, "mean_difference": -0.172, "mean_absolute_difference_as_percent_of_the_mean_size": 6.2, "mean_absolute_difference_in_changes_between_members_as_percent_of_their_mean_size": 12.5}}}]}